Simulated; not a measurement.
{"reaction": "Hf(N(CH3)2)3Cp + OH → Hf(CH3NCH2)(N(CH3)2)2Cp + H2O", "what": "Abstraction in the gas: OH takes H from C.", "abbreviations": {"Cp": "cyclopentadienyl, C5H5"}, "about": "One reaction of two uncharged molecules in the gas. The first is a precursor for atomic layer or chemical vapour deposition, a fragment of one or the product of its earlier exchanges, and the other a co-reactant, etchant, by-product or radical that it may meet. Such reactions run where doses overlap, and are only analogues of those on a surface. The reaction was listed by rule, so the same pair may react faster in another way, and its molecules may never have been made. Each is taken as a monomer, though some, such as BH3 and many of Al's, dimerise. Formulas show which atoms are joined, and no multiple bonds.", "method": {"program": "PySCF 2.15.1, in Gaussian basis sets with density fitting. Elements beyond Kr have scalar-relativistic core potentials, and lighter ones no relativity.", "search": "The learned potential OrbMol-v2 searched each molecule's shapes, conformers and spins. It sought the path from random guesses with the bonds half made, and by drawing the free molecules together, and followed each saddle down on both sides. Isomers of one complex are taken to interconvert freely.", "structures": "The lowest few forms of each molecule and the lowest path's saddles were relaxed in ωB97X-D3(BJ), in def2-TZVP with def2-SVP on C and H. So were that path's intermediates, and the reactants' complex and the deepest one where the potential binds them by over 34 kJ/mol, in one whole spin. That functional also gave the harmonic vibrations (by finite differences), the dipoles, the Mayer bond orders and the Hirshfeld charges, whose free atoms are spherical, spin-restricted Hartree–Fock ones.", "energies": "Single points on those structures in def2-TZVPD, with no counterpoise correction. ωB97M-V is the main method, and each molecule has the spin that is lowest in it. Open shells are unrestricted, and so is a singlet saddle, pair's complex or molecule with a partly filled d shell, where ωB97X-D3(BJ) finds that lower. Those states were tested for stability only in that functional, from which the others start. The d⁰ molecules of Cr, Ru and Os were tested too, unless a doubt says otherwise, but are taken as open shells only where all four functionals prefer that by 8 kJ/mol or more, since exact exchange favours it. Other singlet molecules are restricted and untested. r²SCAN has no exact exchange, and usually puts barriers too low. Spin–orbit coupling is left out, but for the levels of free O, OH and halogen atoms, which are from separate first-order PBE0 runs in our DFT code.", "thermal_terms": "Ideal gases at 1 bar, of rigid rotors with unscaled harmonic vibrations, each in one conformer. The entropy of modes under about 100 cm⁻¹ is damped by Grimme's formula. All the methods share these terms.", "rates": "Transition-state theory from the free reactants over each saddle, with Eckart's tunnelling. That is in series with their meeting, as hard spheres 5 Å across, and with the products' parting, by detailed balance with such a meeting (or for a single product, with its falling apart at kT/h). They're forward rates, in the limit of high pressure, with any complex in a steady state. An error of 10 kJ/mol changes one eightfold at 300 °C. The shared entropies' error can be tenfold too, and isn't in the spread."}, "known_errors": ["Against measurements on small molecules, ωB97M-V missed three of our five marks. Its reaction enthalpies are off by 7 kJ/mol on average (8%) in 27 cases with no transition metal, which passed, and by 20 (24%) in 14 with one, which missed. Its 16 rates of abstraction are off threefold on average, which passed. Its 12 other rates are off twentyfold, and their changes between like cases by 106%, which missed. The worst are its only two of transition metals: Ti(NMe2)4 with NH3 is ten million times too slow, for no known reason, and Fe(CO)4 with H2, which changes spin, 20,000 times too fast. Its 20 activation energies are off by 7 kJ/mol (42%), which missed. In that order CCSD(T), which lacks that Ti case, is off by 6%, 16%, elevenfold, eightfold and 21%. Four more cases have no calculated rate. Nearly all the rates are of silanes and germanes, and none is of Mo, W, Ru, Rh or Ir, nor of an exchange between centres, a silylation, an addition to an oxo or a transfer of O.", "In 47 random cases with a rate, most of them small, a separate search from other random starts gave one over ten times higher in 1 (2%), by 300,000 times, and over ten times lower in 2.", "DFT refines only the potential's lowest saddle for a stage, unless that fails. "], "molecules": {"Hf(N(CH3)2)3Cp": {"spin": "singlet", "reacting_bonds": ["C–H 1.11 Å, order 0.95"], "charges_e": ["Hf +0.63", "C -0.07"], "dipole_D": 0.23, "symmetry_number": 1}, "OH": {"spin": "doublet", "dipole_D": 1.75, "symmetry_number": 1}, "Hf(CH3NCH2)(N(CH3)2)2Cp": {"spin": "doublet", "charges_e": ["Hf +0.60"], "dipole_D": 0.84, "symmetry_number": 1}, "H2O": {"spin": "singlet", "reacting_bonds": ["O–H 0.96 Å, order 1.00"], "dipole_D": 2.05, "symmetry_number": 2}}, "reaction_enthalpy_at_298_K_kJ_mol": {"ωB97M-V": -123.4, "PW6B95-D3(BJ)": -127.7, "PBE0-D3(BJ)": -122.2, "r²SCAN-D4": -126.8, "range": "5.5 kJ/mol, 4% of their mean size", "signs": "agree"}, "of_which_zero_point_kJ_mol": 0.4, "reaction_entropy_at_298_K_J_mol_K": -1.0, "ωB97M-V_reaction_free_energy_at_1_bar_kJ_mol": {"100 °C": -123.4, "200 °C": -124.0, "300 °C": -124.8, "400 °C": -125.6}, "paths": [{"whole_spin": "doublet", "tries": 88, "path": "The lowest found. A lower one may exist.", "stages": [{"no_barrier": "On the potential the free reactants can fall together into the products' complex with no barrier. ωB97X-D3(BJ) single points at 17 places on that approach, from +7 to -139 kJ/mol over those molecules in their lowest spins, show none over 4 kJ/mol, though one between two of them wouldn't show, and that functional and basis tend to bind more than ωB97M-V does."}], "lowest_complexes_found": [{"what": "the reactants' complex", "enthalpy_over_the_free_reactants_at_298_K_kJ_mol": {"ωB97M-V": -211.6, "PW6B95-D3(BJ)": -222.2, "PBE0-D3(BJ)": -214.2, "r²SCAN-D4": -238.4, "range": "26.8 kJ/mol, 12% of their mean size", "signs": "agree"}, "entropy_at_298_K_J_mol_K": -155.6, "parting": ["C–H 1.10 Å, order 0.94"], "forming": ["O–H 2.30 Å, order 0.00"], "other_bonds_between_the_two": ["Hf–O 2.00 Å, order 1.12"], "charge_on_the_first_reactants_atoms_e": 0.25, "spin_on_them": 1.0}]}], "rates": {"no_saddle": "The methods enter only by the reaction's free energy, so their agreement says nothing of the rate's error.", "°C": [100, 200, 300, 400], "log10_rate_constant_cm3_per_molecule_and_s": {"hard spheres": [-9.3, -9.2, -9.2, -9.1]}, "ωB97M-V_log10_chance_per_collision": [0.0, 0.0, 0.0, 0.0], "ωB97M-V_limited_at_300_°C_by": "the reactants' meeting, so this is only a ceiling, and the need to line up can make the real rate far lower"}, "run_times": ["search over shapes, conformers and spins, with the learned potential OrbMol-v2, 2 runs (37 to 38 atoms): 230 to 502 s each on 16 vCPUs (AMD EPYC).", "ωB97X-D3(BJ) relaxations and vibrations, and single points in four functionals, in PySCF, 2 runs (37 to 38 atoms): 7,710 to 13,772 s each on 16 vCPUs (AMD EPYC).", "search over shapes, conformers and spins, with the learned potential OrbMol-v2, 2 runs (2 to 3 atoms): 9 to 13 s each on 4 vCPUs (Intel Xeon).", "ωB97X-D3(BJ) relaxations and vibrations, and single points in four functionals, in PySCF, 2 runs (2 to 3 atoms): 7 to 18 s each on 4 vCPUs (AMD EPYC).", "search for a reaction's path, with the learned potential OrbMol-v2 (40 atoms): 1,318 s on 16 vCPUs (Intel Xeon).", "ωB97X-D3(BJ) single points along a path, in PySCF (40 atoms): 5,475 s on 32 vCPUs (Intel Xeon).", "ωB97X-D3(BJ) relaxation of a complex, its vibrations, and single points in four functionals, in PySCF (40 atoms): 10,148 s on 32 vCPUs (Intel Xeon)."]}